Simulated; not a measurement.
{"subject": "Segregation of Sn to the Σ9 (114)[1-10] symmetric tilt boundary of Mo (bcc)", "series": ["Guests at the Σ9 (114)[1-10] symmetric tilt boundary of Mo (bcc), in which the guest changes", "Sn at the grain boundaries of Mo (bcc), in which the boundary changes", "Sn at the Σ9 (114)[1-10] symmetric tilt boundary of bcc metals, in which the host changes"], "method": "Plane-wave PAW r²SCAN, at a cutoff of 450 eV, with no spin–orbit coupling, zero-point energy or entropy. The periodic cell has 144 sites and one guest for every 0.84 nm² of the boundary, 8.9 Å from its images. Its size is fixed, and its second boundary, whose atoms are held, is 13.6 Å away. The learned potential PET-MAD proposed forms at the boundary from 25 starts. r²SCAN relaxed 6 of those forms, mostly the likeliest to be lowest. The perfect crystal, in a cell of 128 sites, was searched likewise. The starts had the guest both on sites and in holes, and an atom that it replaces goes to the perfect crystal. A guest beside a vacancy wasn't tried, and a large one may lie lower there. Relaxations ran to 0.015 eV/Å, looser than the program's default, on 5 k-points with a Gaussian smearing of 0.25 eV. Each energy is a single point on 24 k-points, at a smearing of 0.15 eV, with a search for lower electronic states, extrapolated to no smearing. In those the program solves a few k-points and interpolates to the rest, which isn't its default, and the search's trials take a coarser mesh. The other cells' meshes are about as dense. The other methods are such single points on r²SCAN's lowest structures, scaled to their own volume of Mo: PBEsol (300 eV, lengths × 0.9932) and RPBE (300 eV, lengths × 1.008). Neighbours are an element's atoms up to 1.25 times as far as its nearest. A segregation energy is a form's energy less that of the guest's lowest form in the perfect crystal, so a negative one means that the boundary binds it. Whether the guest would dissolve or precipitate isn't tested.", "known_errors": "In our tests on 14 cases in metals, twice the area moved the lowest segregation energy by 0.04 eV on average (6% of the mean size, and at most 0.20 eV), and the change in the work of separation by 0.05 eV on average (5% of the mean size, and at most 0.39 eV). Harder searches on other potentials found a form over 0.05 eV lower, in the bulk or at the boundary, in none of 40 random cases, and on the faces in 1 of 40.", "lab_check": "This sort missed its lab check, of segregation energies in metals. Differences between guests' enthalpies in one metal were off by 0.43 eV, or 139% of their measured size. The median of three of our higher-energy boundaries stood for a polycrystal. Ours is the lowest site's energy at 0 K, while a measurement is made hot, and averages over many sites.", "clean_boundary": {"method": "r²SCAN", "crystal": "bcc", "sigma": 9, "disorientation_deg": 38.94, "energy_J_m2": 2.092, "excess_volume_A": 0.28, "work_of_separation_J_m2": 4.62, "roomiest_hole_radius_A": 2.16, "roomiest_hole_radius_in_the_bulk_A": 1.76, "repeat_in_coincidence_cells": 1, "found_by": "A search of 4,079 trials on interatomic potentials, ranked by the learned PET-MAD, varied the grains' slide, the boundary's number of atoms and its repeat, at the crystal's composition. r²SCAN relaxed the lowest candidates, and this is the lowest of those that ended soundly, or the simplest that ties with it."}, "in_the_perfect_crystal": [{"form": "in place of Mo", "r²SCAN": {"site_without_the_guest": {"neighbours": "14 Mo at a mean 2.91 Å", "Voronoi_volume_A3": 15.6}, "guest_to_neighbours_A": {"Mo": [2.8, 2.8, 2.8, 2.8, 2.8, 2.8, 2.8, 2.8, 3.14, 3.14, 3.14, 3.14, 3.14, 3.14]}, "guest_Voronoi_volume_A3": 16.5, "largest_move_of_the_host_A": 0.07, "guest_Bader_charge_e": -0.22}}], "at_the_boundary": [{"form": "in place of Mo, 0.3 Å from the plane (the roomiest site)", "such_places_per_nm2": 4.75, "r²SCAN": {"site_without_the_guest": {"neighbours": "12 Mo at a mean 3.05 Å", "Voronoi_volume_A3": 19.3}, "guest_to_neighbours_A": {"Mo": [2.8, 2.99, 3.04, 3.07, 3.07, 3.1, 3.1, 3.1, 3.11, 3.13, 3.19, 3.31, 3.32, 3.36, 3.36]}, "guest_Voronoi_volume_A3": 20.3, "largest_move_of_the_host_A": 0.18, "guest_Bader_charge_e": -0.05, "segregation_energy_eV": -1.23}}, {"form": "in place of Mo, 1.9 Å from the plane", "such_places_per_nm2": 4.75, "r²SCAN": {"site_without_the_guest": {"neighbours": "9 Mo at a mean 2.82 Å", "Voronoi_volume_A3": 16.7}, "guest_to_neighbours_A": {"Mo": [2.64, 2.72, 2.8, 2.87, 2.87, 2.92, 3.07, 3.07, 3.19, 3.2, 3.21, 3.22, 3.28]}, "guest_Voronoi_volume_A3": 18.4, "largest_move_of_the_host_A": 0.22, "guest_Bader_charge_e": -0.24, "segregation_energy_eV": -0.52}}, {"form": "in place of Mo, 2.1 Å from the plane", "such_places_per_nm2": 4.75, "r²SCAN": {"site_without_the_guest": {"neighbours": "13 Mo at a mean 2.90 Å", "Voronoi_volume_A3": 16.2}, "guest_to_neighbours_A": {"Mo": [2.66, 2.72, 2.82, 2.87, 2.87, 2.89, 3.08, 3.08, 3.16, 3.17, 3.21, 3.21, 3.27]}, "guest_Voronoi_volume_A3": 18.4, "largest_move_of_the_host_A": 0.55, "guest_Bader_charge_e": -0.23, "segregation_energy_eV": -0.46}}, {"form": "in place of Mo, on the plane (the tightest site)", "such_places_per_nm2": 4.75, "r²SCAN": {"site_without_the_guest": {"neighbours": "11 Mo at a mean 2.78 Å", "Voronoi_volume_A3": 15.1}, "guest_to_neighbours_A": {"Mo": [2.66, 2.68, 2.73, 2.73, 2.74, 2.74, 2.79, 2.95, 2.96, 3.04, 3.04]}, "guest_Voronoi_volume_A3": 16.2, "largest_move_of_the_host_A": 0.16, "guest_Bader_charge_e": -0.49, "segregation_energy_eV": -0.43}}, {"form": "in place of Mo, 1.3 Å from the plane", "such_places_per_nm2": 4.75, "r²SCAN": {"site_without_the_guest": {"neighbours": "11 Mo at a mean 2.84 Å", "Voronoi_volume_A3": 16.3}, "guest_to_neighbours_A": {"Mo": [2.72, 2.74, 2.74, 2.74, 2.78, 2.78, 2.81, 3.08, 3.09, 3.1, 3.1]}, "guest_Voronoi_volume_A3": 17.5, "largest_move_of_the_host_A": 0.16, "guest_Bader_charge_e": -0.35, "segregation_energy_eV": -0.3}}, {"form": "in place of Mo, 2.9 Å from the plane", "such_places_per_nm2": 4.75, "r²SCAN": {"site_without_the_guest": {"neighbours": "14 Mo at a mean 2.91 Å", "Voronoi_volume_A3": 15.7}, "guest_to_neighbours_A": {"Mo": [2.75, 2.75, 2.75, 2.84, 2.84, 2.89, 2.89, 2.92, 3.01, 3.01, 3.21, 3.24, 3.24, 3.29]}, "guest_Voronoi_volume_A3": 17.2, "largest_move_of_the_host_A": 0.53, "guest_Bader_charge_e": -0.18, "segregation_energy_eV": -0.28}}], "lowest_form": {"segregation_energy_eV": {"r²SCAN": -1.23, "PBEsol": -1.23, "RPBE": -1.23}, "agreement": "The methods agree on the sign. In r²SCAN, PBEsol and RPBE the boundary binds the guest. They span 0.00 eV, or 0% of the largest."}, "cohesion": {"method": "The cell is parted at the weakest cut that was found for the clean boundary (others may be as weak) by 13 Å of vacuum, with a dipole correction, and relaxed. The change in the work of separation is the guest's energy on the faces less that in its lowest form at the boundary (Rice and Wang's measure), so a positive one strengthens it and a negative one embrittles it. This is ideal brittle parting, with no plasticity, and it matters only as far as the guest gathers there. r²SCAN relaxed 3 of the potential's forms on the faces.", "lab_check": "This sort passed its lab check, of the sign of a guest's effect on cohesion in metals. Most of those measurements are loose, and the size of the change is unchecked.", "with_the_guest_in_its_lowest_form_on_or_just_under_either_face": {"form": "added, 1.1 Å beyond the outermost plane of a face", "r²SCAN": {"guest_to_neighbours_A": {"Mo": [2.85, 2.87, 2.87, 2.92, 3.09, 3.09, 3.25]}, "largest_move_of_the_host_A": 0.09, "guest_Bader_charge_e": -0.34, "change_in_work_function_eV": 0.2, "segregation_energy_eV": -2.96}, "change_in_work_of_separation_eV_per_guest": {"r²SCAN": -1.73, "PBEsol": -1.64, "RPBE": -1.6}, "at_this_coverage": {"r²SCAN": {"J_m2": -0.33, "percent_of_the_clean_work": -7.1}}, "agreement": "The methods agree on the sign. In r²SCAN, PBEsol and RPBE it lowers the work of separation of the boundary. They span 0.13 eV, or 8% of the largest."}, "with_the_guest_left_where_that_cut_finds_it": {"form": "in place of Mo, 0.2 Å beneath the outermost plane of a face", "r²SCAN": {"site_without_the_guest": {"neighbours": "8 Mo at a mean 2.81 Å"}, "guest_off_that_site_A": 0.48, "guest_to_neighbours_A": {"Mo": [2.87, 2.97, 2.98, 2.98, 2.98, 3.17, 3.17, 3.19, 3.19, 3.49]}, "largest_move_of_the_host_A": 0.4, "guest_Bader_charge_e": -0.25, "change_in_work_function_eV": 0.0, "segregation_energy_eV": -2.52}, "change_in_work_of_separation_eV_per_guest": {"r²SCAN": -1.28, "PBEsol": -1.25, "RPBE": -1.19}, "at_this_coverage": {"r²SCAN": {"J_m2": -0.24, "percent_of_the_clean_work": -5.3}}, "agreement": "The methods agree on the sign. In r²SCAN, PBEsol and RPBE it lowers the work of this parting, which isn't the easiest. They span 0.09 eV, or 7% of the largest."}}, "structure": {"about": "The lowest form at the boundary, relaxed in r²SCAN, in Å, from the guest outwards. The boundary is normal to z.", "cell": [[8.912, 0.0, 0.0], [0.0, 9.452, 0.0], [0.0, 0.0, 27.294]], "atoms": "Sn 0.00 0.00 0.00; Mo 0.00 -2.80 0.00; Mo 0.00 2.63 1.41; Mo 0.00 2.72 -1.36; Mo -2.23 2.10 0.01; Mo 2.24 2.10 0.01; Mo -2.26 0.48 2.07; Mo 2.26 0.48 2.07; Mo -2.26 0.55 -2.05; Mo 2.27 0.54 -2.06; Mo 0.00 -1.50 -2.75; Mo 0.00 -1.57 2.78; Mo -2.23 -2.04 -1.35; Mo 2.24 -2.04 -1.35; Mo -2.23 -2.11 1.38; Mo 2.23 -2.11 1.38; Mo 0.00 1.11 -3.46; Mo 0.00 1.02 3.51; Mo 4.46 -0.02 0.19; Mo 0.00 -4.22 -2.06; Mo 0.00 -4.29 2.05; Mo -2.23 3.15 2.80; Mo 2.23 3.15 2.80; Mo -2.23 3.24 -2.76; Mo 2.23 3.23 -2.76; Mo -2.23 -0.96 -4.25; Mo 2.23 -0.96 -4.25; Mo -2.23 -1.05 4.28; Mo 2.23 -1.05 4.28; Mo -4.45 -2.64 0.00; Mo 2.26 4.71 0.18; Mo -2.26 4.71 0.19; Mo -4.46 2.64 1.38; Mo -4.45 2.72 -1.35; Mo -4.45 -1.50 -2.75; Mo -2.23 -3.62 -3.45; Mo 2.24 -3.62 -3.45; Mo -4.46 -1.59 2.78; Mo 2.23 -3.70 3.48; Mo -2.23 -3.71 3.48; Mo 0.00 3.68 4.29; Mo 0.00 3.77 -4.25; Mo -2.23 1.65 -4.97; Mo 2.23 1.65 -4.97; Mo 2.23 1.55 5.00; Mo -2.23 1.56 5.00; Mo 0.00 -0.46 -5.72; Mo -4.45 1.11 -3.45; Mo -4.46 1.02 3.48; Mo 0.00 -0.55 5.75; Mo 0.00 -3.07 -4.96; Mo 0.00 -3.17 4.98; Mo -4.45 -4.18 -2.02; Mo 4.46 -4.26 2.02; Mo 0.00 2.16 -6.42; Mo 0.00 2.07 6.46; Mo -4.46 3.68 4.28; Mo -4.45 3.77 -4.24; Mo -4.46 -0.45 -5.71; Mo -2.23 -2.56 -6.42; Mo 2.23 -2.56 -6.42; Mo -4.46 -0.55 5.74; Mo 2.23 -2.66 6.45; Mo -2.23 -2.66 6.45; Mo -4.46 -3.08 -4.96; Mo 4.46 -3.17 4.98; Mo -2.23 4.18 5.75; Mo 2.22 4.18 5.75; Mo -2.22 4.28 -5.72; Mo 2.23 4.28 -5.72; Mo -2.23 0.08 -7.21; Mo 2.23 0.08 -7.21; Mo -2.23 -0.02 7.25; Mo 2.23 -0.02 7.25; Mo -4.45 2.16 -6.42; Mo 4.46 2.07 6.45; Mo 0.00 -2.03 -7.92; Mo 0.00 -2.13 7.95; Mo 0.00 -4.65 -7.21; Mo 0.00 4.71 7.25; Mo -2.23 2.70 -7.93; Mo 2.23 2.70 -7.92; Mo 2.23 2.60 7.96; Mo -2.23 2.60 7.96; Mo 0.00 0.60 -8.69; Mo 0.00 0.50 8.71; Mo -4.45 -2.03 -7.92; Mo 4.46 -2.13 7.96; Mo -4.45 -4.64 -7.21; Mo -4.46 4.71 7.25; Mo -2.23 -1.52 -9.38; Mo 2.23 -1.52 -9.38; Mo -4.45 0.60 -8.69; Mo 4.46 0.49 8.71; Mo -2.23 -1.63 9.42; Mo 2.23 -1.63 9.42; Mo -2.23 -4.12 -8.69; Mo 2.23 -4.12 -8.69; Mo 0.00 3.20 -9.38; Mo 0.00 3.10 9.42; Mo -2.23 -4.23 8.71; Mo 2.23 -4.23 8.71; Mo -2.23 1.14 -10.18; Mo 2.23 1.14 -10.18; Mo -2.23 1.03 10.21; Mo 2.23 1.03 10.21; Mo 0.00 -3.59 -10.18; Mo 0.00 -3.69 10.21; Mo -4.45 3.20 -9.39; Mo 4.46 3.10 9.42; Mo 0.00 -0.99 -10.87; Mo 0.00 -1.09 10.92; Mo -4.45 -3.59 -10.18; Mo -2.23 3.74 -10.87; Mo 2.23 3.74 -10.87; Mo -2.23 3.63 10.92; Mo 2.23 3.63 10.92; Mo 0.00 1.60 11.63; Mo -4.46 -3.69 10.21; Mo 0.00 1.70 -11.65; Mo -4.45 -0.99 -10.87; Mo 4.46 -1.09 10.92; Mo -2.23 -3.03 -11.64; Mo 2.23 -3.03 -11.65; Mo 2.23 -3.12 11.63; Mo -2.23 -3.12 11.63; Mo 2.23 -0.46 -12.26; Mo -2.23 -0.46 -12.26; Mo 2.23 -0.57 12.30; Mo -2.23 -0.57 12.30; Mo 4.46 1.60 11.63; Mo 4.46 1.70 -11.65; Mo 0.00 4.27 -12.26; Mo 0.00 4.15 12.30; Mo 0.00 0.05 13.65; Mo 0.00 -2.58 -13.43; Mo 4.46 4.27 -12.26; Mo 4.46 4.15 12.30; Mo 2.23 2.15 -13.43; Mo -2.23 2.15 -13.43; Mo 4.46 0.05 13.65; Mo 4.46 -2.58 -13.43; Mo 2.23 -4.68 13.65; Mo -2.23 -4.68 13.65"}, "run_times": ["relaxations with the learned potential PET-MAD, which propose the guest's sites, 3 runs (128 to 144 atoms): 94 to 191 s each on 16 vCPUs (AMD EPYC).", "r²SCAN relaxation, 14 runs (128 to 144 atoms): 177 to 1,028 s each on 8 vCPUs (AMD EPYC, Intel Xeon).", "r²SCAN single point, with a search for lower electronic states, in the DFT code (128 atoms): 340 s on 16 vCPUs (AMD EPYC).", "r²SCAN single point, with a search for lower electronic states, in the DFT code, 2 runs (128 to 144 atoms): 39 to 96 s each on one H100.", "PBEsol stresses of the perfect crystal, for its lattice, in the DFT code (1 atoms): 5 s on 16 vCPUs (AMD EPYC).", "PBEsol single point, with a search for lower electronic states, in the DFT code, 3 runs (128 to 144 atoms): 27 to 33 s each on one H200.", "PBEsol single point, with a search for lower electronic states, in the DFT code, 2 runs (128 to 144 atoms): 144 to 545 s each on 16 vCPUs (AMD EPYC).", "RPBE stresses of the perfect crystal, for its lattice, in the DFT code (1 atoms): 4 s on 16 vCPUs (AMD EPYC).", "RPBE single point, with a search for lower electronic states, in the DFT code, 4 runs (128 to 145 atoms): 15 to 41 s each on one H200.", "RPBE single point, with a search for lower electronic states, in the DFT code, 2 runs (128 to 144 atoms): 100 to 686 s each on 16 vCPUs (AMD EPYC).", "r²SCAN single point, with a search for lower electronic states, in the DFT code, 10 runs (144 to 145 atoms): 48 to 90 s each on one H200.", "PBEsol single point, with a search for lower electronic states, in the DFT code, 2 runs (144 to 145 atoms): 27 to 33 s each on one H100.", "r²SCAN relaxation, 3 runs (144 to 145 atoms): 19 to 31 s each on one H200.", "r²SCAN relaxation, 2 runs (144 atoms): 22 to 23 s each on one H100.", "RPBE single point, with a search for lower electronic states, in the DFT code (144 atoms): 40 s on one H100."]}